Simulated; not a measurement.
{"formula": "Ba3Ir4Si16", "space_group": "I4/mmm", "property": "orbital make-up of the electronic states", "method": {"name": "r²SCAN, with Löwdin's projections of the states", "program": "our DFT code", "known_error": "In our tests on 61 crystals, our DFT code and VASP agreed within 0.05 eV on a centre and 1 point on a share nine times in ten, but another choice of orbitals often changes a share by 10 to 60% of itself, and typically moves a centre by 0.1 eV, or by 0.3 for an early metal's d and 0.7 for a metal's p."}, "notes": ["Our DFT code projects the states on free atoms' orbitals, made orthogonal by Löwdin's method, and our own script averages over energy, so counts and shares are approximate.", "A shell's centre is the mean energy of the middle 80% of its filled states, over all its element's atoms, and its marks are the means around their 10% and 90% points. Its count includes its share of the bonds, so a formally empty shell has one too.", "Energies are from the Fermi level, and states are counted down to −12 eV, or −17 for Ba 5p and Si 3p. A shell may have gaps between its marks, so its centre is a mean and needn't be a level. Weight in a distant band can pull a mark far out, and the centre too.", "Densities of states are of both spins, and are converged to about 5%, except beside narrow peaks and in dips. Those at the Fermi level are averaged over about 0.1 eV, so beside a steep edge they take in its tail.", "The rest of the states lies in shells that aren't named, such as most elements' outer s, or in no orbital, as between the atoms. Most metals' empty p shells aren't projected on, so their neighbours' counts and shares take in part of that weight.", "The empty d shell of Ba is projected on for the shares, and not for the counts.", "The d shell of Ba is wide enough to take in part of the neighbours' states, so its weight at the Fermi level can be too high.", "These states are calculated without spin–orbit coupling, which would split Ba 5p and Ir 5d."], "structure": {"cell": {"a": 6.232, "c": 22.178}, "sites": [["Ba", "2a", 0, 0, 0], ["Ba", "4d", 0, 0.5, 0.25], ["Ir", "8g", 0, 0.5, 0.09], ["Si", "4e", 0, 0, 0.1963], ["Si", "4e", 0, 0, 0.3072], ["Si", "8j", 0.2233, 0.5, 0], ["Si", "16m", 0.2438, 0.2438, 0.1331]], "relaxed_in": "r²SCAN", "starting_structure": "a guess, made by putting other elements into another crystal's structure, and relaxing or resizing it with learned potentials"}, "values": {"filled_shells": {"Ba 5p": {"electrons_per_atom": 5.9, "centre_eV": -13.14, "lower_mark_eV": -13.6, "upper_mark_eV": -10.6}, "Ir 5d": {"electrons_per_atom": 8.2, "centre_eV": -3.57, "lower_mark_eV": -6.0, "upper_mark_eV": -1.5}, "Si 3p": {"electrons_per_atom": 2.8, "centre_eV": -3.77, "lower_mark_eV": -8.9, "upper_mark_eV": -0.7}}, "states_at_the_fermi_level_per_eV_per_atom": 0.56, "mean_states_per_eV_per_atom_in_ranges_from_the_fermi_level": {"−1.5 to 0 eV": 0.46, "−0.3 to 0 eV": 0.47, "0 to 0.3 eV": 0.48, "0 to 1.5 eV": 0.27}, "shares_at_the_fermi_level_percent": {"Si 3p": 60, "Ir 5d": 12, "Ba 5d": 9, "the rest": 19}, "states_at_the_fermi_level_per_eV_per_atom_of_its_element": {"Ba 5d": 0.36, "Ir 5d": 0.4, "Si 3p": 0.48}}, "ground_state": {"method": "r²SCAN", "program": "our DFT code", "energy_above_hull_meV_per_atom": 83, "magnetic_order": "none"}, "notes_on_the_results": {"notes": ["Within 1.5 eV of the Fermi level the density of states, per eV and atom and averaged over about 0.1 eV, is highest (0.56) at the Fermi level. Within 1.5 eV of the Fermi level it is lowest (0.11) at +1.05 eV."]}, "run_times": {"this_property": ["Our DFT code, r²SCAN single point with density of states, 2 runs (23 atoms, 6×6×6 k-mesh, 11×11×11 k-mesh for the density of states): 60 to 77 s each on 16 vCPUs (Intel Xeon).", "Of these, the runs added for the analysis of the shells (methods run: r²SCAN) used 16 vCPU-minutes.", "Of these, the runs added for the analysis of the Fermi level (methods run: r²SCAN) used 21 vCPU-minutes.", "A calculation may also rest on runs that weren't added for it."]}}